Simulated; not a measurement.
{"material": "R-3m LiCoO₂(10-14) on F-43m HfPdSn(100)", "family": "junctions of semiconductors and insulators", "design": {"substrate": "HfPdSn", "film": "LiCoO2", "fit": 1}, "method": "One abrupt interface between two stoichiometric slabs in vacuum, at 0 K, with the film strained to the substrate. Indices are on the axes of each space group's standard setting. Each crystal was relaxed beforehand in r²SCAN+rVV10 in VASP. The learned potential PET-MAD ranked its faces and endings, and with D3 chose the arrangement, and but for magnetic metals and some other magnets set the film's thinning and inner displacements and each slab's far face, which DFT holds as they are. r²SCAN+rVV10 in our DFT code (PAW, 480 eV, dipole correction) relaxed up to 6 Å on each side of the interface, and the same atoms of each slab alone, for up to three pairs of endings. The values are those of the pair with the highest work of separation less the cost of its two cuts, which is the potential's less what the bare slabs gain in DFT. Band edges are those of the unstrained bulk crystals in HSE06, plus any spin–orbit shift from r²SCAN in VASP, lined up by the atoms' potentials in each slab's middle, and followed to the interface along any field there.", "check_against_measurements": {"summary": "The valence offsets were compared with published measurements on 103 pairs, whatever face was measured, and the conduction offsets on 40, many of them derived from measured gaps. They were 0.91 and 0.93 eV off (root mean square). Half of the valence offsets were within 0.38 eV, but 19 missed by over 1 eV, and the worst by 3.9 eV. Sorted afterwards, those with a face that is said to be made neutral by a partly filled plane, or with a warning of a field, did no better than predicting no change, and those with a gap of over 6 eV were about 1.2 eV off. The work and the dipole are unchecked. About a fifth of the library was added after this comparison: most of its magnets, ordered alloys and semimetals, every crystal of over 24 atoms, and those with Pr, Nd or a noble gas.", "properties": {"valence offset": {"bar": "missed, with a mean error in a change of 0.92 eV, against a bar of 0.35 and 1.76 for predicting no change", "least_change_taken_as_resolved": "0.95 eV"}, "conduction offset": {"bar": "missed, with a mean error in a change of 0.70 eV, against a bar of 0.35 and 1.42 for predicting no change", "least_change_taken_as_resolved": "0.95 eV"}}}, "known_limit": "Our DFT code often warns that a k-mesh, which is shifted off Γ, lacks the crystal's symmetry. For 107 bulk crystals with that warning, the HSE06 gaps were within 0.1 eV of VASP's. Its effect on the slabs is untested.", "warnings": ["LiCoO₂ is taken to have no magnetic order, and so has no spin here, whether or not r²SCAN would give it a moment.", "Nothing tests how far the two crystals would react in time, or whether this interface could be grown. Other faces, endings or oxygen contents can give very different values."], "caution": "Some of these results are doubtful; see the notes after them.", "substrate": {"formula": "HfPdSn", "space_group": "F-43m", "lattice_lengths_A": [6.301, 6.301, 6.301], "face": "(100)", "cells_in_the_ending": 2, "outer_planes_before_relaxing": "Pd, Hf₂Sn₂ at 1.6 Å", "on_the_relaxed_bare_face": "each element's outermost atom lies at a depth of 0.0 Å for Pd, 1.2 Å for Sn and 1.4 Å for Hf", "hse06_gap_eV": 0.58, "r2scan_rvv10_gap_without_spin_orbit_coupling_eV": 0.48, "spin_orbit_coupling_included": true, "bare_ionisation_energy_eV": 4.41, "bare_electron_affinity_eV": 3.83}, "film": {"formula": "LiCoO2", "space_group": "R-3m", "lattice_lengths_A": [2.803, 2.803, 13.86], "face": "(10-14)", "cells_in_the_ending": 1, "outer_planes_before_relaxing": "LiCoO₂, LiCoO₂ at 2.1 Å", "on_the_relaxed_bare_face": "each element's outermost atom lies at a depth of 0.0 Å for O, 0.0 Å for Li and 0.1 Å for Co", "note": "The lattice lengths are the unstrained crystal's, and the bare levels the strained film's.", "hse06_gap_eV": 4.25, "r2scan_rvv10_gap_without_spin_orbit_coupling_eV": 1.92, "spin_orbit_coupling_included": false, "bare_ionisation_energy_eV": 6.43, "bare_electron_affinity_eV": 2.18}, "fit": "5 cells of LiCoO₂(10-14) on 4 of HfPdSn(100), with [3-2-1-1] along [001], in 79.4 Å² and 264 atoms; the film is strained by +0.5% and −0.1% in the plane and +0.1% along its normal", "values": {"valence_offset_eV": -2.32, "conduction_offset_eV": 1.35, "work_of_separation_J_per_m2": 1.91, "shortest_distance_across_A": 2.02, "interface_dipole_eV": -0.29, "alignment": "straddling (type I), with the lower conduction edge in HfPdSn and the higher valence edge in HfPdSn"}, "standard_errors": {}, "definitions": {"valence_offset_eV": "The film's valence edge less the substrate's.", "conduction_offset_eV": "The film's conduction edge less the substrate's.", "work_of_separation_J_per_m2": "The energy to part the interface into two relaxed slabs, with the film still strained.", "shortest_distance_across_A": "The shortest distance between an atom of the substrate and one of the film.", "interface_dipole_eV": "How far joining raises the film's levels against the substrate's, from where a common vacuum level puts them."}, "search": ["the learned potential PET-MAD, with D3's dispersion, relaxed 32 placings, and has a work of separation of 2.00 J/m² for this one", "HfPdSn(100) is made neutral by a partly filled outer plane, and ends, before relaxing and in 2 cells of its face, in Pd, Hf₂Sn₂ at 1.6 Å", "LiCoO₂ ends, before relaxing and in one cell of its face, in LiCoO₂, LiCoO₂ at 2.1 Å"], "other_endings": [], "bonding": "shortest distance across 2.02 Å (O–Hf, the film's atom first); contacts within 1.17 times their covalent radii and 0.7 Å of both atoms' shortest: O–Hf 6.3 per nm² at 2.02–2.27 Å, O–Pd 2.5 per nm² at 2.15–2.16 Å, Co–Hf 5.0 per nm² at 2.33–2.75 Å, Li–Pd 2.5 per nm² at 2.39–2.47 Å, Co–Sn 3.8 per nm² at 2.78–2.94 Å, Li–Sn 2.5 per nm² at 2.80–2.85 Å", "structure": {"cell_A": [[4.456, 4.456, 0.0], [-8.911, 8.911, 0.0], [0.0, 0.0, 53.76]], "symbols": "Pd Hf Sn Hf Sn Pd Pd Hf Sn Hf Sn Pd Pd Hf Sn Hf Sn Pd Pd Hf Sn Hf Sn Pd Pd Hf Sn Hf Sn Pd Pd Hf Sn Hf Sn Pd Pd Hf Sn Hf Sn Pd Pd Hf Sn Hf Sn Pd Pd Hf Sn Hf Sn Pd Pd Hf Sn Hf Sn Pd Pd Hf Sn Hf Sn Pd Pd Hf Sn Hf Sn Pd Pd Hf Sn Hf Sn Pd Pd Hf Sn Hf Sn Pd O Li Co O O Li Co O O Li Co O O Li Co O O Li Co O O Li Co O O Li Co O O Li Co O O Li Co O O Li Co O O Li Co O O Li Co O O Li Co O O Li Co O O Li Co O O Li Co O O Li Co O O Li Co O O Li Co O O Li Co O O Li Co O O Li Co O O Li Co O O Li Co O O Li Co O O Li Co O O Li Co O O Li Co O O Li Co O O Li Co O O Li Co O O Li Co O O Li Co O O Li Co O O Li Co O O Li Co O O Li Co O O Li Co O O Li Co O O Li Co O O Li Co O O Li Co O O Li Co O O Li Co O O Li Co O", "substrate_atoms": 84, "positions_from_the_learned_potential_A": [[-2.22, 4.45, 7.46], [4.44, 4.46, 8.83], [2.23, 6.5, 8.6], [0.01, 4.46, 8.83], [2.23, 2.4, 8.6], [0.0, 6.68, 10.35], [0.0, 2.23, 10.34], [2.23, 2.23, 11.89], [-0.0, 4.46, 11.91], [2.23, 6.68, 11.89], [-4.45, 4.46, 11.91], [-2.23, 4.46, 13.47], [2.23, 4.46, 13.47], [-4.46, 4.46, 15.04], [-2.23, 2.23, 15.04], [0.0, 4.46, 15.04], [2.23, 2.23, 15.04], [0.0, 6.68, 16.62], [0.0, 2.23, 16.62], [2.23, 2.23, 18.19], [-0.0, 4.46, 18.19], [2.23, 6.68, 18.19], [4.46, 4.46, 18.19], [-2.23, 4.46, 19.77], [2.23, 4.46, 19.77], [-4.46, 4.46, 21.34], [-2.23, 2.23, 21.34], [0.0, 4.46, 21.34], [-2.23, 6.68, 21.34], [-0.0, 6.68, 22.92], [-0.0, 2.23, 22.92], [-2.25, 6.7, 24.46], [0.02, 4.46, 24.51], [2.22, 6.68, 24.43], [-8.9, 8.9, 24.52], [-2.2, 4.44, 26.01], [2.25, 4.45, 26.03], [-4.6, 12.96, 27.97], [-1.97, 2.26, 27.44], [0.51, 4.79, 28.26], [2.1, 2.17, 27.46], [0.05, 2.24, 28.93], [-6.68, 8.91, 7.46], [-0.01, 8.91, 8.83], [-2.23, 10.96, 8.6], [-4.44, 8.91, 8.83], [-2.23, 6.86, 8.6], [-4.46, 11.14, 10.35], [-4.45, 6.68, 10.34], [-2.23, 6.69, 11.89], [-4.46, 8.91, 11.91], [-2.23, 11.14, 11.89], [-8.91, 8.91, 11.91], [-6.68, 8.91, 13.47], [-2.23, 8.91, 13.47], [0.0, 0.0, 15.04], [-6.68, 6.68, 15.04], [-4.46, 8.91, 15.04], [-2.23, 6.68, 15.04], [-4.46, 11.14, 16.62], [-4.46, 6.68, 16.62], [-2.23, 6.68, 18.19], [-4.46, 8.91, 18.19], [-2.23, 11.14, 18.19], [-0.0, 8.91, 18.19], [-6.68, 8.91, 19.77], [-2.23, 8.91, 19.77], [0.0, 0.0, 21.34], [-6.68, 6.68, 21.34], [-4.46, 8.91, 21.34], [2.23, 2.23, 21.34], [-4.46, 11.14, 22.92], [-4.46, 6.68, 22.92], [-6.67, 11.15, 24.44], [-4.44, 8.92, 24.56], [-2.23, 11.12, 24.52], [-0.02, 8.9, 24.58], [-6.7, 8.93, 26.02], [-2.24, 8.91, 26.2], [-4.01, 4.22, 28.24], [-6.45, 6.8, 27.58], [-4.38, 9.55, 27.93], [-1.45, 6.62, 27.3], [-3.88, 6.97, 28.12], [1.64, 2.87, 46.3], [0.67, 1.06, 46.3], [-5.65, 10.83, 46.2], [-4.84, 12.58, 46.18], [-5.51, 10.88, 44.37], [1.44, 2.8, 44.3], [-4.75, 12.62, 44.27], [-0.41, 3.67, 44.17], [-4.67, 12.64, 42.34], [-5.67, 10.83, 42.27], [0.57, 1.02, 42.27], [1.35, 2.77, 42.19], [0.66, 1.05, 40.35], [-4.79, 12.6, 40.28], [1.45, 2.8, 40.28], [2.23, 4.55, 40.2], [1.54, 2.83, 38.36], [0.54, 1.01, 38.29], [-5.7, 10.82, 38.29], [-4.92, 12.56, 38.21], [-5.61, 10.84, 36.37], [1.41, 2.79, 36.3], [-4.83, 12.59, 36.3], [0.41, 0.98, 36.22], [-4.74, 12.62, 34.39], [-5.76, 10.79, 34.34], [0.51, 1.0, 34.32], [1.29, 2.75, 34.23], [0.6, 1.03, 32.43], [-4.93, 12.52, 32.45], [1.4, 2.78, 32.31], [2.16, 4.52, 32.29], [1.55, 2.82, 30.42], [0.56, 0.69, 30.67], [-5.77, 10.78, 30.14], [-4.88, 12.59, 29.96], [0.75, 5.54, 46.3], [-0.22, 3.73, 46.3], [2.37, 4.59, 46.2], [-1.28, 1.89, 46.18], [2.51, 4.64, 44.37], [0.55, 5.47, 44.3], [-1.18, 1.92, 44.27], [-1.3, 6.34, 44.17], [-1.1, 1.95, 42.34], [2.35, 4.59, 42.27], [-0.32, 3.7, 42.27], [0.46, 5.45, 42.19], [-0.23, 3.72, 40.35], [-1.23, 1.91, 40.28], [0.55, 5.47, 40.28], [1.34, 7.22, 40.2], [0.65, 5.5, 38.36], [-0.35, 3.69, 38.29], [2.32, 4.58, 38.29], [-1.35, 1.87, 38.21], [2.41, 4.6, 36.37], [0.52, 5.46, 36.3], [-1.26, 1.9, 36.3], [-0.48, 3.65, 36.22], [-1.17, 1.94, 34.39], [2.27, 4.55, 34.31], [-0.39, 3.67, 34.31], [0.38, 5.43, 34.17], [-0.3, 3.69, 32.41], [-1.35, 1.82, 32.36], [0.47, 5.43, 32.29], [1.21, 7.2, 32.16], [0.5, 5.34, 30.25], [-0.93, 3.7, 30.68], [2.29, 4.54, 30.23], [-1.47, 1.83, 30.37], [-0.14, 8.21, 46.3], [-1.11, 6.4, 46.3], [1.48, 7.27, 46.2], [-2.17, 4.57, 46.18], [-2.84, 2.86, 44.37], [-0.34, 8.15, 44.3], [-2.07, 4.6, 44.27], [-2.19, 9.01, 44.17], [-1.99, 4.62, 42.34], [1.46, 7.26, 42.27], [-1.21, 6.37, 42.27], [-0.43, 8.12, 42.19], [-1.12, 6.4, 40.35], [-2.12, 4.58, 40.28], [-0.34, 8.15, 40.28], [-4.01, 5.44, 40.2], [-0.24, 8.17, 38.36], [-1.24, 6.36, 38.29], [1.43, 7.25, 38.29], [-2.24, 4.54, 38.21], [1.52, 7.28, 36.37], [-0.37, 8.14, 36.3], [-2.15, 4.57, 36.3], [-1.37, 6.32, 36.22], [-2.07, 4.59, 34.39], [1.38, 7.22, 34.31], [-1.3, 6.34, 34.29], [-0.52, 8.07, 34.16], [-1.23, 6.34, 32.34], [-2.36, 4.59, 32.48], [-0.45, 8.11, 32.27], [-4.12, 5.37, 32.31], [-0.39, 8.18, 30.17], [-1.52, 6.43, 30.34], [1.3, 7.14, 30.14], [-2.5, 4.47, 29.82], [-5.48, 6.43, 46.3], [-2.0, 9.08, 46.3], [-3.86, 5.49, 46.2], [-3.06, 7.24, 46.18], [-3.73, 5.53, 44.37], [-5.69, 6.37, 44.3], [-2.96, 7.27, 44.27], [-3.08, 11.69, 44.17], [-2.88, 7.29, 42.34], [-3.88, 5.48, 42.27], [-2.1, 9.04, 42.27], [-5.78, 6.34, 42.19], [-2.01, 9.07, 40.35], [-3.01, 7.26, 40.28], [-5.68, 6.36, 40.28], [-4.9, 8.11, 40.2], [-5.59, 6.39, 38.36], [-2.14, 9.03, 38.29], [-3.92, 5.47, 38.29], [-3.14, 7.22, 38.21], [-3.82, 5.5, 36.37], [-5.72, 6.35, 36.3], [-3.04, 7.25, 36.3], [-2.26, 8.99, 36.22], [-2.96, 7.27, 34.38], [-4.0, 5.48, 34.34], [-2.18, 9.02, 34.31], [-5.86, 6.31, 34.28], [-2.12, 9.07, 32.39], [-3.16, 7.25, 32.35], [-5.76, 6.35, 32.37], [-4.98, 8.11, 32.27], [-5.73, 6.37, 30.51], [-2.29, 8.99, 30.38], [-4.05, 5.54, 30.3], [-3.24, 7.22, 30.36], [-6.38, 9.1, 46.3], [-2.9, 11.75, 46.3], [-4.76, 8.16, 46.2], [-3.95, 9.91, 46.18], [-4.62, 8.2, 44.37], [-6.58, 9.04, 44.3], [-3.86, 9.94, 44.27], [0.48, 0.99, 44.17], [-3.77, 9.97, 42.34], [-4.78, 8.15, 42.27], [-2.99, 11.72, 42.27], [-6.67, 9.01, 42.19], [-2.9, 11.74, 40.35], [-3.9, 9.93, 40.28], [-6.57, 9.04, 40.28], [-5.79, 10.79, 40.2], [-6.48, 9.06, 38.36], [-3.03, 11.71, 38.29], [-4.81, 8.14, 38.29], [-4.03, 9.89, 38.21], [-4.72, 8.17, 36.37], [-6.61, 9.03, 36.3], [-3.93, 9.92, 36.3], [-3.15, 11.67, 36.22], [-3.84, 9.95, 34.39], [-4.87, 8.13, 34.34], [-3.07, 11.7, 34.32], [-6.73, 8.99, 34.24], [-2.98, 11.74, 32.4], [-4.03, 9.88, 32.4], [-6.62, 9.03, 32.32], [-5.82, 10.77, 32.19], [-6.56, 9.06, 30.39], [-3.08, 11.59, 30.4], [-4.92, 8.07, 30.28], [-4.11, 9.8, 29.93]], "relaxed_positions_A": [[-2.22, 4.45, 7.46], [4.44, 4.46, 8.83], [2.23, 6.5, 8.6], [0.01, 4.46, 8.83], [2.23, 2.4, 8.6], [0.0, 6.68, 10.35], [0.0, 2.23, 10.34], [2.23, 2.23, 11.89], [-0.0, 4.46, 11.91], [2.23, 6.68, 11.89], [-4.45, 4.46, 11.91], [-2.23, 4.46, 13.47], [2.23, 4.46, 13.47], [-4.46, 4.46, 15.04], [-2.23, 2.23, 15.04], [0.0, 4.46, 15.04], [2.23, 2.23, 15.04], [0.0, 6.68, 16.62], [0.0, 2.23, 16.62], [2.23, 2.23, 18.19], [0.0, 4.46, 18.19], [2.23, 6.68, 18.19], [4.46, 4.46, 18.19], [-2.23, 4.46, 19.77], [2.23, 4.46, 19.77], [-4.46, 4.46, 21.34], [-2.23, 2.23, 21.34], [0.0, 4.46, 21.34], [-2.23, 6.68, 21.34], [0.0, 6.68, 22.92], [0.0, 2.23, 22.92], [-2.22, 6.73, 24.5], [0.0, 4.47, 24.55], [2.23, 6.68, 24.46], [-8.88, 8.91, 24.54], [-2.18, 4.51, 26.09], [2.24, 4.46, 26.06], [-4.67, 13.04, 27.98], [-2.05, 2.28, 27.47], [0.32, 4.83, 28.17], [2.11, 2.15, 27.51], [0.01, 2.24, 28.94], [-6.68, 8.91, 7.46], [-0.01, 8.91, 8.83], [-2.23, 10.96, 8.6], [-4.44, 8.91, 8.83], [-2.23, 6.86, 8.6], [-4.46, 11.14, 10.35], [-4.45, 6.68, 10.34], [-2.23, 6.69, 11.89], [-4.46, 8.91, 11.91], [-2.23, 11.14, 11.89], [-8.91, 8.91, 11.91], [-6.68, 8.91, 13.47], [-2.23, 8.91, 13.47], [0.0, 0.0, 15.04], [-6.68, 6.68, 15.04], [-4.46, 8.91, 15.04], [-2.23, 6.68, 15.04], [-4.46, 11.14, 16.62], [-4.46, 6.68, 16.62], [-2.23, 6.68, 18.19], [-4.46, 8.91, 18.19], [-2.23, 11.14, 18.19], [0.0, 8.91, 18.19], [-6.68, 8.91, 19.77], [-2.23, 8.91, 19.77], [0.0, 0.0, 21.34], [-6.68, 6.68, 21.34], [-4.46, 8.91, 21.34], [2.23, 2.23, 21.34], [-4.46, 11.14, 22.92], [-4.46, 6.68, 22.92], [-6.67, 11.15, 24.46], [-4.4, 8.94, 24.57], [-2.2, 11.15, 24.52], [0.03, 8.89, 24.54], [-6.65, 8.91, 26.04], [-2.17, 8.99, 26.24], [-4.17, 4.21, 28.21], [-6.55, 6.9, 27.81], [-4.41, 9.23, 27.92], [-1.92, 6.72, 27.63], [-4.3, 6.41, 26.5], [1.56, 2.8, 46.28], [0.58, 0.99, 46.29], [-5.73, 10.77, 46.18], [-4.93, 12.52, 46.17], [-5.6, 10.81, 44.36], [1.36, 2.74, 44.28], [-4.83, 12.55, 44.25], [-0.5, 3.6, 44.16], [-4.75, 12.58, 42.33], [-5.75, 10.76, 42.25], [0.48, 0.96, 42.25], [1.27, 2.71, 42.17], [0.58, 0.99, 40.34], [-4.88, 12.54, 40.26], [1.36, 2.74, 40.26], [2.14, 4.49, 40.18], [1.45, 2.76, 38.35], [0.45, 0.95, 38.27], [-5.79, 10.75, 38.27], [-5.0, 12.5, 38.19], [-5.69, 10.78, 36.36], [1.33, 2.73, 36.28], [-4.91, 12.53, 36.28], [0.33, 0.91, 36.2], [-4.82, 12.56, 34.38], [-5.83, 10.72, 34.31], [0.43, 0.94, 34.31], [1.2, 2.69, 34.23], [0.53, 0.97, 32.42], [-5.02, 12.46, 32.43], [1.33, 2.73, 32.31], [2.07, 4.46, 32.31], [1.48, 2.77, 30.43], [0.43, 0.66, 30.67], [-5.86, 10.72, 30.1], [-4.96, 12.53, 29.93], [0.67, 5.48, 46.28], [-0.31, 3.67, 46.29], [2.29, 4.53, 46.18], [-1.36, 1.83, 46.17], [2.42, 4.58, 44.36], [0.47, 5.41, 44.28], [-1.27, 1.86, 44.25], [-1.39, 6.28, 44.16], [-1.19, 1.88, 42.33], [2.27, 4.53, 42.25], [-0.41, 3.63, 42.25], [0.38, 5.38, 42.17], [-0.31, 3.66, 40.34], [-1.31, 1.85, 40.26], [0.47, 5.41, 40.26], [1.25, 7.16, 40.18], [0.56, 5.44, 38.35], [-0.44, 3.62, 38.27], [2.23, 4.51, 38.27], [-1.44, 1.81, 38.19], [2.33, 4.54, 36.36], [0.43, 5.4, 36.28], [-1.35, 1.84, 36.28], [-0.57, 3.59, 36.2], [-1.25, 1.88, 34.38], [2.2, 4.49, 34.3], [-0.47, 3.61, 34.3], [0.3, 5.37, 34.16], [-0.38, 3.63, 32.4], [-1.43, 1.75, 32.34], [0.39, 5.37, 32.27], [1.13, 7.14, 32.14], [0.41, 5.26, 30.21], [-1.0, 3.69, 30.66], [2.2, 4.48, 30.14], [-1.56, 1.79, 30.35], [-0.22, 8.15, 46.28], [-1.2, 6.34, 46.29], [1.4, 7.21, 46.18], [-2.25, 4.5, 46.17], [-2.93, 2.79, 44.36], [-0.43, 8.08, 44.28], [-2.16, 4.53, 44.25], [-2.28, 8.95, 44.16], [-2.08, 4.56, 42.33], [1.38, 7.2, 42.25], [-1.3, 6.31, 42.25], [-0.52, 8.06, 42.17], [-1.2, 6.33, 40.34], [-2.21, 4.52, 40.26], [-0.42, 8.08, 40.26], [-4.1, 5.38, 40.18], [-0.33, 8.11, 38.35], [-1.33, 6.3, 38.27], [1.34, 7.19, 38.27], [-2.33, 4.48, 38.19], [1.44, 7.21, 36.36], [-0.46, 8.07, 36.28], [-2.24, 4.51, 36.28], [-1.46, 6.26, 36.2], [-2.15, 4.53, 34.38], [1.29, 7.17, 34.29], [-1.38, 6.28, 34.27], [-0.6, 8.01, 34.16], [-1.32, 6.28, 32.33], [-2.47, 4.53, 32.47], [-0.53, 8.06, 32.26], [-4.2, 5.33, 32.31], [-0.48, 8.07, 30.23], [-1.64, 6.34, 30.39], [1.22, 7.08, 30.13], [-2.59, 4.41, 29.83], [-5.57, 6.37, 46.28], [-2.09, 9.01, 46.29], [-3.95, 5.42, 46.18], [-3.14, 7.18, 46.17], [-3.82, 5.47, 44.36], [-5.77, 6.3, 44.28], [-3.05, 7.21, 44.25], [-3.17, 11.62, 44.16], [-2.97, 7.23, 42.33], [-3.97, 5.42, 42.25], [-2.19, 8.98, 42.25], [-5.86, 6.28, 42.17], [-2.1, 9.01, 40.34], [-3.1, 7.19, 40.26], [-5.77, 6.3, 40.26], [-4.99, 8.05, 40.18], [-5.68, 6.33, 38.35], [-2.22, 8.97, 38.27], [-4.0, 5.41, 38.27], [-3.22, 7.16, 38.19], [-3.91, 5.43, 36.36], [-5.8, 6.29, 36.28], [-3.13, 7.18, 36.28], [-2.35, 8.93, 36.2], [-3.04, 7.21, 34.38], [-4.09, 5.42, 34.31], [-2.27, 8.95, 34.29], [-5.95, 6.24, 34.25], [-2.2, 8.99, 32.38], [-3.28, 7.17, 32.26], [-5.85, 6.28, 32.32], [-5.05, 8.03, 32.25], [-5.85, 6.27, 30.45], [-2.39, 8.88, 30.37], [-4.17, 5.42, 30.2], [-3.38, 7.13, 30.08], [-6.46, 9.04, 46.28], [-2.98, 11.69, 46.29], [-4.84, 8.1, 46.18], [-4.04, 9.85, 46.17], [-4.71, 8.14, 44.36], [-6.66, 8.98, 44.28], [-3.94, 9.88, 44.25], [0.39, 0.93, 44.16], [-3.86, 9.9, 42.33], [-4.86, 8.09, 42.25], [-3.08, 11.65, 42.25], [-6.75, 8.95, 42.17], [-2.99, 11.68, 40.34], [-3.99, 9.87, 40.26], [-6.66, 8.98, 40.26], [-5.88, 10.73, 40.18], [-6.57, 9.0, 38.35], [-3.11, 11.64, 38.27], [-4.9, 8.08, 38.27], [-4.11, 9.83, 38.19], [-4.8, 8.11, 36.36], [-6.69, 8.97, 36.28], [-4.02, 9.86, 36.28], [-3.24, 11.61, 36.2], [-3.93, 9.89, 34.38], [-4.95, 8.05, 34.29], [-3.15, 11.64, 34.3], [-6.81, 8.92, 34.23], [-3.07, 11.68, 32.38], [-4.12, 9.78, 32.38], [-6.69, 8.97, 32.3], [-5.89, 10.71, 32.2], [-6.68, 9.01, 30.4], [-3.23, 11.51, 30.42], [-5.11, 7.98, 30.1], [-4.23, 9.68, 29.88]], "largest_force_eV_per_A": 0.04}, "notes_on_the_results": {"warnings": ["The slab of HfPdSn carries a field, by which its levels are put 0.25 eV higher at the interface than in its middle. The values are less sure for that.", "Alone, the slab of HfPdSn has states deep in its gap, as a face that isn't fully reconstructed does. Its bare levels, the dipole and the work may therefore be far from a real surface's, and so may the line-up where the crystals hardly bond.", "The joined cell has next to no gap in r²SCAN, so the offsets depend on how the states there are filled.", "The joined cell has rearranged, moving an atom of Pd in HfPdSn by 2.7 Å, and another search could end elsewhere."]}, "run_times": ["structure search with the learned potential PET-MAD and D3 (264 atoms): 487 s on 16 vCPUs (AMD EPYC).", "r²SCAN+rVV10 potentials and edges of a bulk crystal in our DFT code, 2 runs (3 to 4 atoms): 6 to 12 s each on 16 vCPUs (AMD EPYC, Intel Xeon).", "HSE06 band edges of a bulk crystal in our DFT code, 2 runs (3 to 4 atoms): 6 to 8 s each on 16 vCPUs (AMD EPYC).", "r²SCAN+rVV10 relaxation of a slab in our DFT code, 4 runs (84 to 264 atoms): 225 to 3,620 s each on 16 vCPUs (AMD EPYC).", "r²SCAN+rVV10 single point of a slab in our DFT code, 3 runs (84 to 264 atoms): 123 to 1,285 s each on 16 vCPUs (AMD EPYC)."]}